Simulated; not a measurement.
{"formula": "RbGaAs2O7", "space_group": "P-1", "property": "Bader charges", "method": {"name": "r²SCAN, with Bader's analysis of the density", "program": "our DFT code", "known_error": "In our tests on over 100 crystals, our DFT code's and VASP's mean charges of an element differed by 0.01 e in the median, and by about 0.3 e at most, in perchlorates, where our DFT code's match a calculation with all the electrons."}, "notes": ["Sites are numbered by element in the order of the structure's list, and are given only where an element's atoms differ by 0.05 e or more.", "A Bader charge is not an oxidation state: in a salt it's usually smaller, and in an alloy it also counts how the atoms share the space.", "Our own script averages the atoms' charges, and gives any maximum of the density on a bond between two like atoms of a non-metal or metalloid to those atoms.", "The remaining notes are on the crystal's structure and ground state.", "The gap in r²SCAN is typically 20 to 30% too narrow, by our tests."], "values": {"mean_charges_e": {"Rb": 0.89, "Ga": 2.12, "As": 2.83, "O": -1.24}, "charges_of_unlike_sites_e": {"O1": -1.25, "O2": -1.23, "O3": -1.21, "O4": -1.26, "O5": -1.24, "O6": -1.25, "O7": -1.26}, "mean_basin_volumes_Å3": {"Rb": 25.9, "Ga": 6.8, "As": 7.8, "O": 15.6}}, "structure": {"cell": {"a": 6.347, "b": 6.434, "c": 8.316, "alpha": 96.31, "beta": 103.6, "gamma": 103.48}, "sites": [["Rb", "1a", 0, 0, 0], ["Rb", "1b", 0, 0, 0.5], ["Ga", "2i", 0.3764, 0.6868, 0.2268], ["As", "2i", 0.1761, 0.4698, 0.8123], ["As", "2i", 0.489, 0.2433, 0.3351], ["O", "2i", 0.0879, 0.6826, 0.2744], ["O", "2i", 0.218, 0.6481, 0.9842], ["O", "2i", 0.2298, 0.6255, 0.6551], ["O", "2i", 0.321, 0.3739, 0.2241], ["O", "2i", 0.3318, 0.2918, 0.8222], ["O", "2i", 0.4294, 0.9974, 0.2216], ["O", "2i", 0.4609, 0.2447, 0.529]], "relaxed_in": "r²SCAN", "starting_structure": "a guess, made by putting other elements into another crystal's structure, and relaxing or resizing it with learned potentials"}, "ground_state": {"method": "r²SCAN", "program": "our DFT code", "energy_above_hull_meV_per_atom": 0, "magnetic_order": "none"}, "run_times": {"this_property": ["Our DFT code, r²SCAN single point with Bader charges (22 atoms, 120 k-points): 25 s on 16 vCPUs (Intel Xeon)."]}}